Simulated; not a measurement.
{"material": "P6₃/mmc Ti₂AlC(0001) on P-4m2 CdZnTe₂(100) [zincblende (110)]", "family": "metals on semiconductors and insulators", "design": {"substrate": "CdZnTe2", "film": "Ti2AlC", "fit": 1}, "method": "One abrupt interface between two stoichiometric slabs in vacuum, at 0 K, with the film strained to the substrate. Indices are on the axes of each space group's standard setting. Each crystal was relaxed beforehand in r²SCAN+rVV10 in VASP. The learned potential PET-MAD ranked its faces and endings, and with D3 chose the arrangement, and but for magnetic metals and some other magnets set the film's thinning and inner displacements and each slab's far face, which DFT holds as they are. r²SCAN+rVV10 in our DFT code (PAW, 480 eV, dipole correction) relaxed up to 6 Å on each side of the interface, and the same atoms of each slab alone, for up to three pairs of endings. The values are those of the pair with the highest work of separation less the cost of its two cuts, which is the potential's less what the bare slabs gain in DFT. Band edges are those of the unstrained bulk crystals in HSE06, plus any spin–orbit shift from r²SCAN in VASP, lined up by the atoms' potentials in each slab's middle, and followed to the interface along any field there.", "check_against_measurements": {"summary": "The barriers were compared with published measurements on 249 pairs, whatever face was measured and with a pair's two barriers related by its measured gap, and were 0.45 eV off for electrons and 0.53 for holes (root mean square), with the largest misses on wide gaps. Their differences between two substrates under one metal beat predicting none, though for electrons only narrowly without the gaps of over 5 eV, but those between two metals on one substrate didn't: they were 0.44 eV off against 0.38, though 70% of those measured at 0.2 eV or more had the right sign. The works were compared with those of 62 pairs, mostly from liquid drops on ceramics or glass and then raised by 28% (the median by which the solid metals' calculated surface energies exceed their liquids' measured surface tensions), and were 0.76 J/m² too high on average, most of all on nitrides, SiC and diamond, and their differences were worse than predicting none (1.04 against 0.54 J/m²). The dipole is unchecked. Where two metals' barriers were calculated to differ by 0.65 eV or more, the measured difference was typically a third of that, so a ranking of metals is the calculation's, and may not hold in real contacts. The 25 electron barriers that were calculated at 0.6 eV or less, with 1.5 eV or more for holes, were 0.5 eV too low on average. About a fifth of the library was added after this comparison: most of its magnets, ordered alloys and semimetals, every crystal of over 24 atoms, and those with Pr, Nd or a noble gas. Eleven electron barriers with those metals, seven of them Cr's, were then 0.77 eV off, or 0.43 without Cr on BN, which was 2.2 eV too low. Three more were stopped unfinished.", "properties": {"electron barrier": {"bar": "missed, with an error in a change of substrate of 0.63 eV, against a bar of 0.40 and 1.31 for predicting no change", "least_change_taken_as_resolved": "0.65 eV"}, "hole barrier": {"bar": "missed, with an error in a change of substrate of 0.80 eV, against a bar of 0.40 and 1.71 for predicting no change", "least_change_taken_as_resolved": "0.8 eV"}}, "failed": {"a barrier's change between two metals on one substrate": "an error of 0.44 eV, against a bar of 0.40 and 0.38 for predicting no change", "work of separation": "an error in a change of 1.04 J/m², against a bar of 0.45 and 0.54 for predicting no change"}}, "known_limit": "Against measurements of liquid metals on crystals with a gap, this method's works of separation did worse than predicting no change. They are those of ideal, clean faces, and can be many times the measured ones, above all on diamond, SiC and nitrides.", "warnings": ["Under this face, CdZnTe₂'s ordered cell has planes with unlike shares of Cd and Zn, where a random alloy's are alike. So its bare levels and the values belong to this ordering and ending, and needn't be the alloy's.", "CdZnTe₂ is a small ordered cell, which stands for a crystal whose mixed atoms are usually disordered. Its gap and band edges may differ from a random one's by a few tenths of an eV.", "Nothing tests how far the two crystals would react in time, or whether this interface could be grown. Other faces, endings or oxygen contents can give very different values."], "caution": "Some of these results are doubtful; see the notes after them.", "substrate": {"formula": "CdZnTe2", "space_group": "P-4m2", "lattice_lengths_A": [4.431, 4.431, 6.381], "face": "(100)", "cells_in_the_ending": 1, "outer_planes_before_relaxing": "ZnTe, CdTe at 2.2 Å", "on_the_relaxed_bare_face": "each element's outermost atom lies at a depth of 0.0 Å for Te, 0.8 Å for Zn and 2.3 Å for Cd", "hse06_gap_eV": 1.53, "r2scan_rvv10_gap_without_spin_orbit_coupling_eV": 1.36, "spin_orbit_coupling_included": true, "bare_ionisation_energy_eV": 5.42, "bare_electron_affinity_eV": 3.89}, "film": {"formula": "Ti2AlC", "space_group": "P6_3/mmc", "lattice_lengths_A": [3.052, 3.052, 13.682], "face": "(0001)", "cells_in_the_ending": 1, "outer_planes_before_relaxing": "Ti, C at 1.1 Å, Ti at 2.3 Å", "on_the_relaxed_bare_face": "each element's outermost atom lies at a depth of 0.0 Å for Ti, 1.2 Å for C and 4.6 Å for Al", "note": "The lattice lengths are the unstrained crystal's, and the bare levels the strained film's.", "bare_work_function_eV": 4.77}, "fit": "11 cells of Ti₂AlC(0001) on 3 of CdZnTe₂(100), with [5-4-10] along [011], in 84.8 Å² and 148 atoms; the film is strained by +0.1% and −4.5% in the plane and +1.3% along its normal", "values": {"electron_barrier_eV": 0.22, "hole_barrier_eV": 1.31, "work_of_separation_J_per_m2": 2.31, "shortest_distance_across_A": 2.68, "interface_dipole_eV": 0.65}, "standard_errors": {"work_of_separation_J_per_m2": 0.02, "electron_barrier_eV": 0.2, "hole_barrier_eV": 0.2, "interface_dipole_eV": 0.22}, "definitions": {"electron_barrier_eV": "The substrate's conduction edge less the Fermi level.", "hole_barrier_eV": "The Fermi level less the substrate's valence edge.", "work_of_separation_J_per_m2": "The energy to part the interface into two relaxed slabs, with the film still strained.", "shortest_distance_across_A": "The shortest distance between an atom of the substrate and one of the film.", "interface_dipole_eV": "How far joining raises the film's levels against the substrate's, from where a common vacuum level puts them.", "standard_errors": "Rough allowances for tied endings, a field in a slab, charge in r²SCAN's bands or a semimetal's gap on the k-mesh. They aren't statistical, and leave out the method's own error."}, "search": ["the learned potential PET-MAD, with D3's dispersion, relaxed 64 placings of 4 pairs of endings, and has a work of separation of 2.58 J/m² for this one", "CdZnTe₂ ends, before relaxing and in one cell of its face, in ZnTe, CdTe at 2.2 Å", "Ti₂AlC ends, before relaxing and in one cell of its face, in Ti, C at 1.1 Å, Ti at 2.3 Å", "CdZnTe₂'s indices are on its ordered cell's axes, and its (100) is the (110) face of its parent zincblende"], "other_endings": ["in the same DFT with CdZnTe₂ ending in CdTe, ZnTe at 2.2 Å, which ranks 0.04 J/m² behind: electron barrier 0.14 eV, hole barrier 1.39 eV, dipole +0.84 eV and work of separation 2.27 J/m², with a bare ionisation energy of 5.32 eV for CdZnTe₂ and Ti–Te nearest across (its joined cell's furthest atom, of Cd, moved 1.52 Å; less sure, for charge in r²SCAN's own bands and a rearranged joined cell)", "another pair of endings ties with the first, in this ranking or in the potential's alone, so its values could have come first"], "bonding": "shortest distance across 2.68 Å (Ti–Zn, the film's atom first); contacts within 1.17 times their covalent radii and 0.7 Å of both atoms' shortest: Ti–Zn 10.6 per nm² at 2.68–2.88 Å, Ti–Te 10.6 per nm² at 2.70–3.03 Å", "structure": {"cell_A": [[4.431, 6.381, 0.0], [-8.861, 6.381, 0.0], [0.0, 0.0, 48.0]], "symbols": "Cd Te Zn Te Cd Te Zn Te Cd Te Zn Te Cd Te Zn Te Cd Te Zn Te Cd Te Zn Te Cd Te Zn Te Cd Te Zn Te Cd Te Zn Te Cd Te Zn Te Cd Te Zn Te Cd Te Zn Te Cd Te Zn Te Cd Te Zn Te Cd Te Zn Te Al Ti C Ti Al Ti C Ti Al Ti C Ti Al Ti C Ti Al Ti C Ti Al Ti C Ti Al Ti C Ti Al Ti C Ti Al Ti C Ti Al Ti C Ti Al Ti C Ti Al Ti C Ti Al Ti C Ti Al Ti C Ti Al Ti C Ti Al Ti C Ti Al Ti C Ti Al Ti C Ti Al Ti C Ti Al Ti C Ti Al Ti C Ti Al Ti C Ti", "substrate_atoms": 60, "positions_from_the_learned_potential_A": [[-4.43, 5.92, 7.79], [-2.22, 10.85, 7.07], [-2.22, 9.61, 9.38], [-4.43, 8.13, 9.44], [-4.43, 6.38, 11.64], [-2.22, 11.03, 11.64], [-2.22, 9.57, 13.86], [-4.43, 8.11, 13.86], [-4.43, 6.38, 16.07], [-2.22, 11.03, 16.07], [-2.22, 9.57, 18.29], [-4.43, 8.11, 18.29], [-4.43, 6.38, 20.5], [-2.22, 11.03, 20.5], [-2.18, 9.57, 22.69], [-4.42, 8.15, 22.69], [-4.46, 6.3, 24.73], [-2.27, 11.01, 24.94], [-5.58, 4.5, 27.34], [-4.39, 7.72, 27.25], [-4.43, 12.3, 7.79], [2.21, 4.46, 7.07], [2.21, 3.23, 9.38], [-0.0, 1.75, 9.44], [0.0, 0.0, 11.64], [2.22, 4.65, 11.64], [2.22, 3.19, 13.86], [0.0, 1.73, 13.86], [0.0, 0.0, 16.07], [2.22, 4.65, 16.07], [2.22, 3.19, 18.29], [0.0, 1.73, 18.29], [0.0, 0.0, 20.5], [2.22, 4.65, 20.5], [-6.63, 9.59, 22.69], [0.03, 1.76, 22.72], [0.06, 0.09, 24.93], [2.29, 4.72, 24.88], [2.6, 3.86, 27.33], [0.01, 1.86, 27.23], [-0.0, 5.92, 7.79], [-2.22, 4.46, 7.07], [-2.22, 3.23, 9.38], [-0.0, 8.13, 9.44], [0.0, 6.38, 11.64], [-2.22, 4.65, 11.64], [-2.22, 3.19, 13.86], [-0.0, 8.11, 13.86], [0.0, 6.38, 16.07], [-2.22, 4.65, 16.07], [-2.22, 3.19, 18.29], [-0.0, 8.11, 18.29], [0.0, 6.38, 20.5], [-2.22, 4.65, 20.5], [-2.23, 3.14, 22.66], [-0.02, 8.06, 22.76], [-0.06, 6.2, 24.85], [-2.3, 4.53, 24.91], [-2.78, 3.49, 27.31], [-0.59, 7.73, 27.24], [-2.71, 3.32, 40.93], [-0.01, 9.52, 38.67], [1.07, 8.17, 37.49], [-2.69, 3.34, 36.33], [0.01, 9.54, 34.06], [-2.69, 3.34, 31.79], [1.06, 8.16, 30.61], [-0.01, 9.52, 29.43], [-3.11, 6.22, 40.93], [-4.84, 6.04, 38.67], [-3.76, 4.69, 37.49], [-3.09, 6.24, 36.33], [-4.82, 6.06, 34.06], [-3.08, 6.24, 31.79], [-3.76, 4.69, 30.62], [-4.84, 6.03, 29.47], [-0.69, 7.96, 40.93], [-2.43, 7.78, 38.67], [-1.35, 6.43, 37.49], [-0.67, 7.98, 36.33], [-2.41, 7.8, 34.06], [-0.67, 7.99, 31.79], [-1.35, 6.45, 30.62], [-2.45, 7.78, 29.42], [-5.93, 7.38, 40.93], [-7.66, 7.2, 38.67], [-6.58, 5.85, 37.49], [-5.91, 7.4, 36.33], [-7.64, 7.22, 34.06], [-5.91, 7.4, 31.8], [-6.57, 5.83, 30.63], [-7.67, 7.16, 29.49], [-3.51, 9.12, 40.93], [-5.24, 8.94, 38.67], [-4.17, 7.59, 37.49], [-3.49, 9.14, 36.33], [-5.23, 8.96, 34.06], [-3.49, 9.15, 31.79], [-4.17, 7.59, 30.66], [-5.25, 8.96, 29.52], [-5.53, 4.48, 40.93], [-2.83, 10.68, 38.67], [-1.75, 9.33, 37.49], [-5.5, 4.5, 36.33], [-2.81, 10.7, 34.06], [-5.5, 4.49, 31.79], [-1.76, 9.32, 30.6], [-2.84, 10.69, 29.5], [0.11, 2.16, 40.93], [-1.62, 1.98, 38.67], [-0.54, 0.63, 37.49], [0.13, 2.18, 36.33], [-1.6, 2.0, 34.06], [0.13, 2.19, 31.79], [-0.54, 0.63, 30.63], [-1.63, 1.98, 29.47], [2.53, 3.9, 40.93], [0.8, 3.72, 38.67], [-6.98, 8.75, 37.49], [2.55, 3.92, 36.33], [0.81, 3.74, 34.06], [2.54, 3.91, 31.81], [-7.0, 8.74, 30.61], [0.81, 3.7, 29.45], [-3.92, 12.02, 40.93], [3.21, 5.46, 38.67], [-4.57, 10.49, 37.49], [-3.89, 12.04, 36.33], [3.23, 5.48, 34.06], [-3.89, 12.04, 31.8], [-4.58, 10.5, 30.65], [3.21, 5.45, 29.47], [-0.29, 5.06, 40.93], [-2.02, 4.88, 38.67], [-0.94, 3.53, 37.49], [-0.27, 5.08, 36.33], [-2.0, 4.9, 34.06], [-0.27, 5.08, 31.78], [-0.95, 3.53, 30.6], [-2.04, 4.89, 29.49], [2.13, 6.8, 40.93], [0.39, 6.62, 38.67], [1.47, 5.27, 37.49], [2.15, 6.82, 36.33], [0.41, 6.64, 34.06], [2.15, 6.82, 31.79], [1.49, 5.25, 30.63], [0.39, 6.59, 29.51]], "relaxed_positions_A": [[-4.43, 5.92, 7.79], [-2.22, 10.85, 7.07], [-2.22, 9.61, 9.38], [-4.43, 8.13, 9.44], [-4.43, 6.38, 11.64], [-2.22, 11.03, 11.64], [-2.22, 9.57, 13.86], [-4.43, 8.11, 13.86], [-4.43, 6.38, 16.07], [-2.22, 11.03, 16.07], [-2.22, 9.57, 18.29], [-4.43, 8.11, 18.29], [-4.43, 6.38, 20.5], [-2.22, 11.03, 20.5], [-2.14, 9.56, 22.71], [-4.39, 8.15, 22.69], [-4.4, 6.3, 24.74], [-2.21, 11.0, 24.94], [-5.55, 4.49, 27.36], [-4.43, 7.75, 27.25], [-4.43, 12.3, 7.79], [2.21, 4.46, 7.07], [2.21, 3.23, 9.38], [-0.0, 1.75, 9.44], [0.0, 0.0, 11.64], [2.22, 4.65, 11.64], [2.22, 3.19, 13.86], [0.0, 1.73, 13.86], [0.0, 0.0, 16.07], [2.22, 4.65, 16.07], [2.22, 3.19, 18.29], [0.0, 1.73, 18.29], [0.0, 0.0, 20.5], [2.22, 4.65, 20.5], [-6.61, 9.58, 22.7], [0.05, 1.73, 22.73], [0.11, 0.06, 25.0], [2.33, 4.7, 24.88], [2.57, 3.84, 27.34], [-0.05, 1.86, 27.22], [-0.0, 5.92, 7.79], [-2.22, 4.46, 7.07], [-2.22, 3.23, 9.38], [-0.0, 8.13, 9.44], [0.0, 6.38, 11.64], [-2.22, 4.65, 11.64], [-2.22, 3.19, 13.86], [0.0, 8.11, 13.86], [0.0, 6.38, 16.07], [-2.22, 4.65, 16.07], [-2.22, 3.19, 18.29], [0.0, 8.11, 18.29], [0.0, 6.38, 20.5], [-2.22, 4.65, 20.5], [-2.21, 3.13, 22.68], [0.02, 8.03, 22.77], [-0.0, 6.19, 24.93], [-2.25, 4.52, 24.92], [-2.85, 3.48, 27.3], [-0.65, 7.78, 27.23], [-2.71, 3.35, 40.94], [-0.01, 9.55, 38.68], [1.07, 8.2, 37.5], [-2.69, 3.37, 36.34], [0.01, 9.57, 34.07], [-2.71, 3.34, 31.79], [1.04, 8.17, 30.6], [-0.01, 9.53, 29.43], [-3.11, 6.25, 40.94], [-4.84, 6.07, 38.68], [-3.76, 4.72, 37.5], [-3.09, 6.27, 36.34], [-4.82, 6.09, 34.07], [-3.1, 6.25, 31.78], [-3.77, 4.69, 30.61], [-4.87, 6.03, 29.47], [-0.69, 7.99, 40.94], [-2.43, 7.81, 38.68], [-1.35, 6.46, 37.5], [-0.67, 8.01, 36.34], [-2.41, 7.83, 34.07], [-0.69, 8.0, 31.76], [-1.36, 6.45, 30.6], [-2.46, 7.79, 29.43], [-5.93, 7.41, 40.94], [-7.66, 7.23, 38.68], [-6.58, 5.88, 37.5], [-5.91, 7.43, 36.34], [-7.64, 7.25, 34.07], [-5.93, 7.4, 31.79], [-6.6, 5.84, 30.62], [-7.69, 7.16, 29.46], [-3.51, 9.15, 40.94], [-5.24, 8.97, 38.68], [-4.17, 7.62, 37.5], [-3.49, 9.17, 36.34], [-5.23, 8.99, 34.07], [-3.5, 9.15, 31.79], [-4.19, 7.59, 30.64], [-5.26, 8.97, 29.51], [-5.53, 4.51, 40.94], [-2.83, 10.71, 38.68], [-1.75, 9.36, 37.5], [-5.5, 4.53, 36.34], [-2.81, 10.73, 34.07], [-5.52, 4.49, 31.78], [-1.78, 9.33, 30.58], [-2.87, 10.7, 29.49], [0.11, 2.19, 40.94], [-1.62, 2.01, 38.68], [-0.54, 0.66, 37.5], [0.13, 2.21, 36.34], [-1.6, 2.03, 34.07], [0.12, 2.19, 31.78], [-0.56, 0.64, 30.61], [-1.66, 2.0, 29.47], [2.53, 3.93, 40.94], [0.8, 3.75, 38.68], [-6.98, 8.78, 37.5], [2.55, 3.95, 36.34], [0.81, 3.77, 34.07], [2.52, 3.91, 31.8], [-7.02, 8.74, 30.58], [0.77, 3.73, 29.45], [-3.92, 12.05, 40.94], [3.21, 5.49, 38.68], [-4.57, 10.52, 37.5], [-3.89, 12.07, 36.34], [3.23, 5.51, 34.07], [-3.91, 12.05, 31.81], [-4.6, 10.51, 30.65], [3.19, 5.46, 29.49], [-0.29, 5.09, 40.94], [-2.02, 4.91, 38.68], [-0.94, 3.56, 37.5], [-0.27, 5.11, 36.34], [-2.0, 4.93, 34.07], [-0.28, 5.09, 31.79], [-0.97, 3.54, 30.61], [-2.05, 4.88, 29.49], [2.12, 6.83, 40.94], [0.39, 6.65, 38.68], [1.47, 5.3, 37.5], [2.15, 6.85, 36.34], [0.41, 6.67, 34.07], [2.13, 6.83, 31.79], [1.47, 5.26, 30.63], [0.38, 6.59, 29.46]], "largest_force_eV_per_A": 0.014}, "notes_on_the_results": {"warnings": ["The Fermi level has reached r²SCAN's own conduction band, whose carriers hold it back, so the barriers are less sure. The edges are read just behind the relaxed atoms.", "The joined cell has rearranged, moving an atom of Zn in CdZnTe₂ by 1.7 Å, and another search could end elsewhere."]}, "run_times": ["structure search with the learned potential PET-MAD and D3 (148 atoms): 351 s on 16 vCPUs (AMD EPYC).", "r²SCAN+rVV10 potentials and edges of a bulk crystal in our DFT code (4 atoms): 5 s on 16 vCPUs (AMD EPYC).", "HSE06 band edges of a bulk crystal in our DFT code (4 atoms): 8 s on 16 vCPUs (AMD EPYC).", "r²SCAN+rVV10 relaxation of a slab in our DFT code, 5 runs (60 to 148 atoms): 48 to 653 s each on 16 vCPUs (Intel Xeon).", "r²SCAN+rVV10 single point of a slab in our DFT code, 5 runs (60 to 148 atoms): 126 to 788 s each on 16 vCPUs (Intel Xeon)."]}